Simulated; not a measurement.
{"series": "Interstitials diffusing along the coincidence interface of Si-terminated CoSi2(111) with N-terminated WC-type TaN(0001)", "what_changes": "the moving element", "about": "These values are gathered from the members' own records, and the series may have further members that aren't given here. A pair of members is compared in the methods that have both. The methods disagree on it if two put it in opposite orders, each by more than any stated margin, and it's otherwise too close to tell if one is within that margin. Signs are counted likewise. A percentage is null where the mean size is within the margin. Agreement between methods doesn't show that they're right.", "quantities": [{"quantity": "migration barrier in the easiest direction, in eV", "methods_and_checks": ["r²SCAN forms and saddles in the DFT code, from a learned potential's search, with the other methods as single points on those structures, scaled to their own lattices. They're at 0 K, with one defect in a small periodic cell. Each migration barrier counts from the lowest state in its own cell, so an interface that binds the mover can have a higher one than the crystal and still carry more. A migration barrier leaves out the cost of forming the defect. Antisites weren't sought beside a guest, while one of the host's own defects stands for any small group that was found with that atom less or more. Guests weren't tried inside the liner or cap. This sort missed its lab check, of activation energies along wires' interfaces. Differences between liners or caps were off by 0.39 eV, or 128% of their measured size. Real liners and caps are often amorphous, and ours are crystals. "], "members": [{"member": "H as an interstitial", "r²SCAN": 1.2, "PBEsol": 1.06, "RPBE": 1.25}, {"member": "C as an interstitial", "note": "In the perfect crystal its lowest form is C on Co and what that has displaced, which in r²SCAN is 0.90 eV under the lowest listed one with no antisite.", "r²SCAN": 3.22, "PBEsol": 2.98, "RPBE": 2.92}, {"member": "N as an interstitial", "note": "For N as an interstitial, at the interface: at its highest point in either direction the two sides have sheared by 0.4 Å, which one defect couldn't do to a wide interface, so that barrier may depend on the cell's width.", "r²SCAN": 2.18, "PBEsol": 1.99, "RPBE": 1.88}, {"member": "the Si interstitial", "note": "In the perfect crystal its lowest form is Si on Co and what that has displaced, which in r²SCAN is 0.97 eV under the lowest listed one with no antisite. For the Si interstitial, at the interface: its route along [-101] passes a form with an atom on another element's site, and such routes weren't sought systematically.", "r²SCAN": 2.2, "PBEsol": 2.08, "RPBE": 2.28}, {"member": "the Co interstitial", "note": "For the Co interstitial, at the interface: in its lowest form the two sides have sheared by 0.4 Å, which one defect couldn't do to a wide interface, so its energy depends on the cell's coverage. For the Co interstitial, at the interface: the final single point at its highest point along [-101] is magnetic, which lowers it by 0.08 eV in r²SCAN, and it wasn't relaxed in that state.", "r²SCAN": 1.66, "PBEsol": 1.8, "RPBE": 1.41}], "agreement": {"margin": 0.05, "all methods": {"on_each_member's_sign": {"agree": 5, "disagree": 0}, "on_each_pair's_order": {"agree": 9, "disagree": 0, "too_close_to_tell": 1}}, "PBEsol against r²SCAN": {"on_each_member's_sign": {"agree": 5, "disagree": 0}, "on_each_pair's_order": {"agree": 9, "disagree": 0, "too_close_to_tell": 1}, "mean_difference": -0.11, "mean_absolute_difference_as_percent_of_the_mean_size": 7.9, "mean_absolute_difference_in_changes_between_members_as_percent_of_their_mean_size": 18.1}, "RPBE against r²SCAN": {"on_each_member's_sign": {"agree": 5, "disagree": 0}, "on_each_pair's_order": {"agree": 9, "disagree": 0, "too_close_to_tell": 1}, "mean_difference": -0.144, "mean_absolute_difference_as_percent_of_the_mean_size": 9.4, "mean_absolute_difference_in_changes_between_members_as_percent_of_their_mean_size": 24.2}}}, {"quantity": "segregation energy of the lowest state, in eV (negative where it's bound)", "methods_and_checks": [{"for": ["H as an interstitial", "C as an interstitial", "the Co interstitial"], "about": "r²SCAN forms and saddles in the DFT code, from a learned potential's search, with the other methods as single points on those structures, scaled to their own lattices. They're at 0 K, with one defect in a small periodic cell. Each migration barrier counts from the lowest state in its own cell, so an interface that binds the mover can have a higher one than the crystal and still carry more. A migration barrier leaves out the cost of forming the defect. Antisites weren't sought beside a guest, while one of the host's own defects stands for any small group that was found with that atom less or more. Guests weren't tried inside the liner or cap. This sort missed its lab check, of activation energies along wires' interfaces. Differences between liners or caps were off by 0.39 eV, or 128% of their measured size. Real liners and caps are often amorphous, and ours are crystals. "}, {"for": ["the Si interstitial"], "about": "r²SCAN forms and saddles in the DFT code, from a learned potential's search, with the other methods as single points on those structures, scaled to their own lattices. They're at 0 K, with one defect in a small periodic cell. Each migration barrier counts from the lowest state in its own cell, so an interface that binds the mover can have a higher one than the crystal and still carry more. A migration barrier leaves out the cost of forming the defect. Antisites weren't sought beside a guest, while one of the host's own defects stands for any small group that was found with that atom less or more. Guests weren't tried inside the liner or cap. This sort missed its lab check, of activation energies along wires' interfaces. Differences between liners or caps were off by 0.39 eV, or 128% of their measured size. Real liners and caps are often amorphous, and ours are crystals. The perfect crystal's energy, from which a segregation energy counts, is corrected to a cell of 324 sites, by r²SCAN's change there, in every method. "}], "members": [{"member": "H as an interstitial", "r²SCAN": -0.91, "PBEsol": -0.78, "RPBE": -0.98}, {"member": "C as an interstitial", "note": "In the perfect crystal its lowest form is C on Co and what that has displaced, which in r²SCAN is 0.90 eV under the lowest listed one with no antisite. For C as an interstitial, in the perfect crystal: its lowest form has an atom on another element's site, and might come apart. Such forms weren't sought systematically, so other cells may have one that was missed. In r²SCAN, at the relaxations' settings, it lies 0.82 eV under the lowest relaxed form with none, from which its barriers would be that much lower. Its routes don't pass that form, so its barriers assume equilibrium between the forms, and leaving it may take more. For C as an interstitial, in the perfect crystal: its lowest form also has Co of the clean cell over 0.7 Å from any site, as when the guest pushes an atom aside or takes its place.", "r²SCAN": -2.45, "PBEsol": -2.25, "RPBE": -2.46}, {"member": "the Si interstitial", "note": "In the perfect crystal its lowest form is Si on Co and what that has displaced, which in r²SCAN is 0.97 eV under the lowest listed one with no antisite. For the Si interstitial, at the interface: its route along [-101] passes a form with an atom on another element's site, and such routes weren't sought systematically. For the Si interstitial, in the perfect crystal: its lowest form has an atom on another element's site, and might come apart.", "r²SCAN": -1.88, "PBEsol": -1.84, "RPBE": -1.91}, {"member": "the Co interstitial", "note": "For the Co interstitial, at the interface: in its lowest form the two sides have sheared by 0.4 Å, which one defect couldn't do to a wide interface, so its energy depends on the cell's coverage. For the Co interstitial, at the interface: the final single point at its highest point along [-101] is magnetic, which lowers it by 0.08 eV in r²SCAN, and it wasn't relaxed in that state. ", "r²SCAN": -0.04, "PBEsol": -0.12, "RPBE": -0.11}], "agreement": {"margin": 0.05, "all methods": {"on_each_member's_sign": {"agree": 3, "disagree": 0, "too_close_to_tell": 1}, "on_each_pair's_order": {"agree": 6, "disagree": 0}}, "PBEsol against r²SCAN": {"on_each_member's_sign": {"agree": 3, "disagree": 0, "too_close_to_tell": 1}, "on_each_pair's_order": {"agree": 6, "disagree": 0}, "mean_difference": 0.0725, "mean_absolute_difference_as_percent_of_the_mean_size": 8.5, "mean_absolute_difference_in_changes_between_members_as_percent_of_their_mean_size": 11.3}, "RPBE against r²SCAN": {"on_each_member's_sign": {"agree": 3, "disagree": 0, "too_close_to_tell": 1}, "on_each_pair's_order": {"agree": 6, "disagree": 0}, "mean_difference": -0.045, "mean_absolute_difference_as_percent_of_the_mean_size": 3.4, "mean_absolute_difference_in_changes_between_members_as_percent_of_their_mean_size": 2.7}}}, {"quantity": "migration barrier in the easiest direction less the perfect crystal's, in eV", "methods_and_checks": ["r²SCAN forms and saddles in the DFT code, from a learned potential's search, with the other methods as single points on those structures, scaled to their own lattices. They're at 0 K, with one defect in a small periodic cell. Each migration barrier counts from the lowest state in its own cell, so an interface that binds the mover can have a higher one than the crystal and still carry more. A migration barrier leaves out the cost of forming the defect. Antisites weren't sought beside a guest, while one of the host's own defects stands for any small group that was found with that atom less or more. Guests weren't tried inside the liner or cap. This sort missed its lab check, of activation energies along wires' interfaces. Differences between liners or caps were off by 0.39 eV, or 128% of their measured size. Real liners and caps are often amorphous, and ours are crystals. "], "members": [{"member": "H as an interstitial", "r²SCAN": 0.99, "PBEsol": 0.76, "RPBE": 1.04}, {"member": "C as an interstitial", "note": "In the perfect crystal its lowest form is C on Co and what that has displaced, which in r²SCAN is 0.90 eV under the lowest listed one with no antisite. For C as an interstitial, in the perfect crystal: its lowest form has an atom on another element's site, and might come apart. Such forms weren't sought systematically, so other cells may have one that was missed. In r²SCAN, at the relaxations' settings, it lies 0.82 eV under the lowest relaxed form with none, from which its barriers would be that much lower. Its routes don't pass that form, so its barriers assume equilibrium between the forms, and leaving it may take more. For C as an interstitial, in the perfect crystal: its lowest form also has Co of the clean cell over 0.7 Å from any site, as when the guest pushes an atom aside or takes its place.", "r²SCAN": 1.71, "PBEsol": 1.45, "RPBE": 1.74}, {"member": "the Si interstitial", "note": "In the perfect crystal its lowest form is Si on Co and what that has displaced, which in r²SCAN is 0.97 eV under the lowest listed one with no antisite. For the Si interstitial, at the interface: its route along [-101] passes a form with an atom on another element's site, and such routes weren't sought systematically. For the Si interstitial, in the perfect crystal: its lowest form has an atom on another element's site, and might come apart.", "r²SCAN": -0.83, "PBEsol": -0.71, "RPBE": -0.34}, {"member": "the Co interstitial", "note": "For the Co interstitial, at the interface: in its lowest form the two sides have sheared by 0.4 Å, which one defect couldn't do to a wide interface, so its energy depends on the cell's coverage. For the Co interstitial, at the interface: the final single point at its highest point along [-101] is magnetic, which lowers it by 0.08 eV in r²SCAN, and it wasn't relaxed in that state. ", "r²SCAN": -1.04, "PBEsol": -0.78, "RPBE": -0.91}], "agreement": {"margin": 0.05, "all methods": {"on_each_member's_sign": {"agree": 4, "disagree": 0}, "on_each_pair's_order": {"agree": 6, "disagree": 0}}, "PBEsol against r²SCAN": {"on_each_member's_sign": {"agree": 4, "disagree": 0}, "on_each_pair's_order": {"agree": 6, "disagree": 0}, "mean_difference": -0.0275, "mean_absolute_difference_as_percent_of_the_mean_size": 19.0, "mean_absolute_difference_in_changes_between_members_as_percent_of_their_mean_size": 19.0}, "RPBE against r²SCAN": {"on_each_member's_sign": {"agree": 4, "disagree": 0}, "on_each_pair's_order": {"agree": 6, "disagree": 0}, "mean_difference": 0.175, "mean_absolute_difference_as_percent_of_the_mean_size": 15.3, "mean_absolute_difference_in_changes_between_members_as_percent_of_their_mean_size": 14.5}}}, {"quantity": "activation energy of that mover's dilute flux in the easiest direction less the perfect crystal's, in eV (with the segregation energy counted)", "methods_and_checks": [{"for": ["H as an interstitial", "C as an interstitial", "the Co interstitial"], "about": "r²SCAN forms and saddles in the DFT code, from a learned potential's search, with the other methods as single points on those structures, scaled to their own lattices. They're at 0 K, with one defect in a small periodic cell. Each migration barrier counts from the lowest state in its own cell, so an interface that binds the mover can have a higher one than the crystal and still carry more. A migration barrier leaves out the cost of forming the defect. Antisites weren't sought beside a guest, while one of the host's own defects stands for any small group that was found with that atom less or more. Guests weren't tried inside the liner or cap. This sort missed its lab check, of activation energies along wires' interfaces. Differences between liners or caps were off by 0.39 eV, or 128% of their measured size. Real liners and caps are often amorphous, and ours are crystals. "}, {"for": ["the Si interstitial"], "about": "r²SCAN forms and saddles in the DFT code, from a learned potential's search, with the other methods as single points on those structures, scaled to their own lattices. They're at 0 K, with one defect in a small periodic cell. Each migration barrier counts from the lowest state in its own cell, so an interface that binds the mover can have a higher one than the crystal and still carry more. A migration barrier leaves out the cost of forming the defect. Antisites weren't sought beside a guest, while one of the host's own defects stands for any small group that was found with that atom less or more. Guests weren't tried inside the liner or cap. This sort missed its lab check, of activation energies along wires' interfaces. Differences between liners or caps were off by 0.39 eV, or 128% of their measured size. Real liners and caps are often amorphous, and ours are crystals. The perfect crystal's energy, from which a segregation energy counts, is corrected to a cell of 324 sites, by r²SCAN's change there, in every method. "}], "members": [{"member": "H as an interstitial", "r²SCAN": 0.08, "PBEsol": -0.02, "RPBE": 0.06}, {"member": "C as an interstitial", "note": "In the perfect crystal its lowest form is C on Co and what that has displaced, which in r²SCAN is 0.90 eV under the lowest listed one with no antisite. For C as an interstitial, in the perfect crystal: its lowest form has an atom on another element's site, and might come apart. Such forms weren't sought systematically, so other cells may have one that was missed. In r²SCAN, at the relaxations' settings, it lies 0.82 eV under the lowest relaxed form with none, from which its barriers would be that much lower. Its routes don't pass that form, so its barriers assume equilibrium between the forms, and leaving it may take more. For C as an interstitial, in the perfect crystal: its lowest form also has Co of the clean cell over 0.7 Å from any site, as when the guest pushes an atom aside or takes its place.", "r²SCAN": -0.74, "PBEsol": -0.81, "RPBE": -0.72}, {"member": "the Si interstitial", "note": "In the perfect crystal its lowest form is Si on Co and what that has displaced, which in r²SCAN is 0.97 eV under the lowest listed one with no antisite. For the Si interstitial, at the interface: its route along [-101] passes a form with an atom on another element's site, and such routes weren't sought systematically. For the Si interstitial, in the perfect crystal: its lowest form has an atom on another element's site, and might come apart.", "r²SCAN": -2.72, "PBEsol": -2.55, "RPBE": -2.25}, {"member": "the Co interstitial", "note": "For the Co interstitial, at the interface: in its lowest form the two sides have sheared by 0.4 Å, which one defect couldn't do to a wide interface, so its energy depends on the cell's coverage. For the Co interstitial, at the interface: the final single point at its highest point along [-101] is magnetic, which lowers it by 0.08 eV in r²SCAN, and it wasn't relaxed in that state. ", "r²SCAN": -1.09, "PBEsol": -0.9, "RPBE": -1.02}], "agreement": {"margin": 0.05, "all methods": {"on_each_member's_sign": {"agree": 3, "disagree": 0, "too_close_to_tell": 1}, "on_each_pair's_order": {"agree": 6, "disagree": 0}}, "PBEsol against r²SCAN": {"on_each_member's_sign": {"agree": 3, "disagree": 0, "too_close_to_tell": 1}, "on_each_pair's_order": {"agree": 6, "disagree": 0}, "mean_difference": 0.0475, "mean_absolute_difference_as_percent_of_the_mean_size": 11.4, "mean_absolute_difference_in_changes_between_members_as_percent_of_their_mean_size": 12.7}, "RPBE against r²SCAN": {"on_each_member's_sign": {"agree": 4, "disagree": 0}, "on_each_pair's_order": {"agree": 6, "disagree": 0}, "mean_difference": 0.135, "mean_absolute_difference_as_percent_of_the_mean_size": 12.5, "mean_absolute_difference_in_changes_between_members_as_percent_of_their_mean_size": 17.4}}}]}